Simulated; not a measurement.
{"formula": "Ag5ScF8", "space_group": "I-4", "property": "orbital make-up of the electronic states", "method": {"name": "r²SCAN, with Löwdin's projections of the states", "program": "our DFT code", "known_error": "In our tests on 61 crystals, our DFT code and VASP agreed within 0.05 eV on a centre and 1 point on a share nine times in ten, but another choice of orbitals often changes a share by 10 to 60% of itself, and typically moves a centre by 0.1 eV, or by 0.3 for an early metal's d and 0.7 for a metal's p."}, "notes": ["Our DFT code projects the states on free atoms' orbitals, made orthogonal by Löwdin's method, and our own script averages over energy, so counts and shares are approximate.", "A shell's centre is the mean energy of the middle 80% of its filled states, over all its element's atoms, and its marks are the means around their 10% and 90% points. Its count includes its share of the bonds, so a formally empty shell has one too.", "What a shell has below the lowest energy that is counted, as in the 2s bands of N, O and F, is left out, so its count can be short.", "Energies are from the valence-band top, and states are counted down to −12 eV. A shell may have gaps between its marks, so its centre is a mean and needn't be a level. Weight in a distant band can pull a mark far out, and the centre too.", "The shares of the highest filled and the lowest empty state are means over any states that are degenerate with them. Those within 0.3 eV can differ, since a flatter band nearby can outweigh that state.", "The d shell of Sc is wide enough to take in part of the neighbours' states, so its weight in the filled states can be too high.", "The remaining notes are on the crystal's structure and ground state.", "r²SCAN puts Cu's and Ag's filled d levels too high, so such a compound's gap is typically 1 to 2 eV too narrow, and can close."], "caution": "Some of these results are doubtful; see the notes after them.", "values": {"filled_shells": {"Ag 4d": {"electrons_per_atom": 9.9, "centre_eV": -1.37, "lower_mark_eV": -3.4, "upper_mark_eV": -0.6}, "Sc 3d": {"electrons_per_atom": 1.0, "centre_eV": -4.57, "lower_mark_eV": -5.4, "upper_mark_eV": -1.6}, "F 2p": {"electrons_per_atom": 5.7, "centre_eV": -3.91, "lower_mark_eV": -5.2, "upper_mark_eV": -1.5}}, "shares_within_0.3_eV_of_the_valence_band_top_percent": {"Ag 4d": 70, "F 2p": 28, "Sc 3d": 1, "the rest": 1}, "shares_within_0.3_eV_of_the_conduction_band_bottom_percent": {"F 2p": 9, "Ag 4d": 6, "the rest": 85}, "shares_of_the_highest_filled_state_percent": {"Ag 4d": 67, "F 2p": 31, "the rest": 1}, "shares_of_the_lowest_empty_state_percent": {"Ag 4d": 7, "F 2p": 6, "the rest": 87}}, "structure": {"cell": {"a": 7.071, "c": 7.222}, "sites": [["Ag", "2a", 0, 0, 0], ["Ag", "8g", 0.094, 0.2521, 0.6671], ["Sc", "2c", 0, 0.5, 0.25], ["F", "8g", 0.0518, 0.329, 0.0016], ["F", "8g", 0.0709, 0.224, 0.3321]], "relaxed_in": "r²SCAN", "starting_structure": "a guess, made by putting other elements into another crystal's structure, and relaxing or resizing it with learned potentials"}, "ground_state": {"method": "r²SCAN", "program": "our DFT code", "energy_above_hull_meV_per_atom": 16, "magnetic_order": "none"}, "notes_on_the_results": {"notes": ["The rest of the states lies in shells that aren't named, such as most elements' outer s, or in no orbital, as between the atoms. At the conduction-band bottom it is so large that the named shells are a poor description. Most metals' empty p shells aren't projected on, so their neighbours' counts and shares take in part of that weight.", "The remaining notes are on the crystal's structure and ground state.", "Learned potentials relaxed some other structures of this formula and put them higher, and DFT didn't calculate them, so one may still be lower."]}, "run_times": {"this_property": ["Our DFT code, r²SCAN single point with density of states (14 atoms, 5×5×5 k-mesh, 11×11×11 k-mesh for the density of states): 30 s on 16 vCPUs (AMD EPYC)."]}}